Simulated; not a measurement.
{"series": "Ordered monolayers: R = undec-10-enyl; bare Ag(111); 3.97 molecules per nm²", "what_changes": "the head", "about": "These values are gathered from the members' own records, and the series may have further members that aren't given here. A pair of members is compared in the methods that have both. The methods disagree on it if two put it in opposite orders, each by more than any stated margin, and it's otherwise too close to tell if one is within that margin. Signs are counted likewise. A percentage is null where the mean size is within the margin. Agreement between methods doesn't show that they're right.", "quantities": [{"quantity": "the energy of the equation, per molecule, in eV", "methods_and_checks": ["Plane-wave PAW DFT in VASP 6.6.1, at 0 K with no vibrations. rev-vdW-DF2 relaxed the structures, and r²SCAN+rVV10, optB88-vdW and BEEF-vdW are single points on those. These calculations missed our marks against measured monolayers, as their changes of work function are off by 69 to 87%, mostly too negative, and their energies are unchecked. A second, harder search of 55 random layers found a packing over 0.1 eV lower for 3 of them, by up to 0.3 eV (16%). It moved their changes of work function, which depend strongly on the packing, by about 0.14 eV (12%) on average, and by up to 1.6 eV."], "members": [{"member": "R–COOH → RCOO* + ½ H₂", "rev-vdW-DF2": -1.06, "r²SCAN+rVV10": -1.29, "optB88-vdW": -1.55, "BEEF-vdW": -0.68}, {"member": "R–PO(OH)₂ → RPO₃H* + ½ H₂", "rev-vdW-DF2": -1.93, "r²SCAN+rVV10": -2.22, "optB88-vdW": -2.43, "BEEF-vdW": -1.43}, {"member": "R–SH → RS* + ½ H₂", "rev-vdW-DF2": -1.52, "r²SCAN+rVV10": -1.69, "optB88-vdW": -1.88, "BEEF-vdW": -0.96}], "agreement": {"margin": 0.1, "all methods": {"on_each_member's_sign": {"agree": 3, "disagree": 0}, "on_each_pair's_order": {"agree": 3, "disagree": 0}}, "r²SCAN+rVV10 against rev-vdW-DF2": {"on_each_member's_sign": {"agree": 3, "disagree": 0}, "on_each_pair's_order": {"agree": 3, "disagree": 0}, "mean_difference": -0.23, "mean_absolute_difference_as_percent_of_the_mean_size": 15.3, "mean_absolute_difference_in_changes_between_members_as_percent_of_their_mean_size": 13.8}, "optB88-vdW against rev-vdW-DF2": {"on_each_member's_sign": {"agree": 3, "disagree": 0}, "on_each_pair's_order": {"agree": 3, "disagree": 0}, "mean_difference": -0.45, "mean_absolute_difference_as_percent_of_the_mean_size": 29.9, "mean_absolute_difference_in_changes_between_members_as_percent_of_their_mean_size": 16.1}, "BEEF-vdW against rev-vdW-DF2": {"on_each_member's_sign": {"agree": 3, "disagree": 0}, "on_each_pair's_order": {"agree": 3, "disagree": 0}, "mean_difference": 0.48, "mean_absolute_difference_as_percent_of_the_mean_size": 31.9, "mean_absolute_difference_in_changes_between_members_as_percent_of_their_mean_size": 20.7}}}, {"quantity": "the change of work function, in eV", "methods_and_checks": ["Plane-wave PAW DFT in VASP 6.6.1, at 0 K with no vibrations. rev-vdW-DF2 relaxed the structures, and r²SCAN+rVV10, optB88-vdW and BEEF-vdW are single points on those. These calculations missed our marks against measured monolayers, as their changes of work function are off by 69 to 87%, mostly too negative, and their energies are unchecked. A second, harder search of 55 random layers found a packing over 0.1 eV lower for 3 of them, by up to 0.3 eV (16%). It moved their changes of work function, which depend strongly on the packing, by about 0.14 eV (12%) on average, and by up to 1.6 eV."], "members": [{"member": "R–COOH → RCOO* + ½ H₂", "rev-vdW-DF2": 0.15, "r²SCAN+rVV10": 0.21, "optB88-vdW": 0.19, "BEEF-vdW": 0.37}, {"member": "R–PO(OH)₂ → RPO₃H* + ½ H₂", "rev-vdW-DF2": -0.24, "r²SCAN+rVV10": -0.17, "optB88-vdW": -0.22, "BEEF-vdW": -0.04}, {"member": "R–SH → RS* + ½ H₂", "rev-vdW-DF2": -0.46, "r²SCAN+rVV10": -0.37, "optB88-vdW": -0.43, "BEEF-vdW": -0.23}], "agreement": {"margin": 0.3, "all methods": {"on_each_member's_sign": {"agree": 0, "disagree": 0, "too_close_to_tell": 3}, "on_each_pair's_order": {"agree": 2, "disagree": 0, "too_close_to_tell": 1}}, "r²SCAN+rVV10 against rev-vdW-DF2": {"on_each_member's_sign": {"agree": 1, "disagree": 0, "too_close_to_tell": 2}, "on_each_pair's_order": {"agree": 2, "disagree": 0, "too_close_to_tell": 1}, "mean_difference": 0.0733, "mean_absolute_difference_as_percent_of_the_mean_size": null, "mean_absolute_difference_in_changes_between_members_as_percent_of_their_mean_size": 4.9}, "optB88-vdW against rev-vdW-DF2": {"on_each_member's_sign": {"agree": 1, "disagree": 0, "too_close_to_tell": 2}, "on_each_pair's_order": {"agree": 2, "disagree": 0, "too_close_to_tell": 1}, "mean_difference": 0.03, "mean_absolute_difference_as_percent_of_the_mean_size": null, "mean_absolute_difference_in_changes_between_members_as_percent_of_their_mean_size": 3.3}, "BEEF-vdW against rev-vdW-DF2": {"on_each_member's_sign": {"agree": 0, "disagree": 0, "too_close_to_tell": 3}, "on_each_pair's_order": {"agree": 2, "disagree": 0, "too_close_to_tell": 1}, "mean_difference": 0.217, "mean_absolute_difference_as_percent_of_the_mean_size": null, "mean_absolute_difference_in_changes_between_members_as_percent_of_their_mean_size": 4.9}}}]}